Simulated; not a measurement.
{"reaction": "RuOF4 + Zn(C2H5)2 → RuO(C2H5)F3 + Zn(C2H5)F", "what": "Exchange of ligands in the gas: F on Ru changes places with C2H5 on the Zn of Zn(C2H5)2.", "about": "One reaction of two uncharged molecules in the gas. The first is a precursor for atomic layer or chemical vapour deposition, a fragment of one or the product of its earlier exchanges, and the other a co-reactant, etchant, by-product or radical that it may meet. Such reactions run where doses overlap, and are only analogues of those on a surface. The reaction was listed by rule, so the same pair may react faster in another way, and its molecules may never have been made. Each is taken as a monomer, though some, such as BH3 and many of Al's, dimerise. Formulas show which atoms are joined, and no multiple bonds.", "method": {"program": "PySCF 2.15.1, in Gaussian basis sets with density fitting. Elements beyond Kr have scalar-relativistic core potentials, and lighter ones no relativity.", "search": "The learned potential OrbMol-v2 searched each molecule's shapes, conformers and spins. It sought the path from random guesses with the bonds half made, and by drawing the free molecules together, and followed each saddle down on both sides. Isomers of one complex are taken to interconvert freely.", "structures": "The lowest few forms of each molecule and the lowest path's saddles were relaxed in ωB97X-D3(BJ), in def2-TZVP with def2-SVP on C and H. So were that path's intermediates, and the reactants' complex and the deepest one where the potential binds them by over 34 kJ/mol, in one whole spin. That functional also gave the harmonic vibrations (by finite differences), the dipoles, the Mayer bond orders and the Hirshfeld charges, whose free atoms are spherical, spin-restricted Hartree–Fock ones. A structure that is marked as repeated is ωB97X-V's instead, as are its vibrations.", "energies": "Single points on those structures in def2-TZVPD, with no counterpoise correction. ωB97M-V is the main method, and each molecule has the spin that is lowest in it. Open shells are unrestricted, and so is a singlet saddle, pair's complex or molecule with a partly filled d shell, where ωB97X-D3(BJ) finds that lower. Those states were tested for stability only in that functional, from which the others start. The d⁰ molecules of Cr, Ru and Os were tested too, unless a doubt says otherwise, but are taken as open shells only where all four functionals prefer that by 8 kJ/mol or more, since exact exchange favours it. Other singlet molecules are restricted and untested. r²SCAN has no exact exchange, and usually puts barriers too low. Spin–orbit coupling is left out, but for the levels of free O, OH and halogen atoms, which are from separate first-order PBE0 runs in our DFT code.", "CCSD(T)": "On restricted Hartree–Fock orbitals with a frozen core, in def2-TZVPP, plus MP2's change on going to def2-QZVPP. It isn't extrapolated to a complete basis. Transition metals' outer s and p shells, and the d shells of Ga to Br and In to I, are correlated in these valence bases with no counterpoise correction, which overbinds their saddles and complexes (by up to 26 kJ/mol, or 39%, in a few tests in MP2).", "thermal_terms": "Ideal gases at 1 bar, of rigid rotors with unscaled harmonic vibrations, each in one conformer. The entropy of modes under about 100 cm⁻¹ is damped by Grimme's formula. All the methods share these terms.", "rates": "Transition-state theory from the free reactants over each saddle, with Eckart's tunnelling. That is in series with their meeting, as hard spheres 5 Å across, and with the products' parting, by detailed balance with such a meeting (or for a single product, with its falling apart at kT/h). They're forward rates, in the limit of high pressure, with any complex in a steady state. An error of 10 kJ/mol changes one eightfold at 300 °C. The shared entropies' error can be tenfold too, and isn't in the spread."}, "known_errors": ["Against measurements on small molecules, ωB97M-V missed three of our five marks. Its reaction enthalpies are off by 7 kJ/mol on average (8%) in 27 cases with no transition metal, which passed, and by 20 (24%) in 14 with one, which missed. Its 16 rates of abstraction are off threefold on average, which passed. Its 12 other rates are off twentyfold, and their changes between like cases by 106%, which missed. The worst are its only two of transition metals: Ti(NMe2)4 with NH3 is ten million times too slow, for no known reason, and Fe(CO)4 with H2, which changes spin, 20,000 times too fast. Its 20 activation energies are off by 7 kJ/mol (42%), which missed. In that order CCSD(T), which lacks that Ti case, is off by 6%, 16%, elevenfold, eightfold and 21%. Four more cases have no calculated rate. Nearly all the rates are of silanes and germanes, and none is of Mo, W, Ru, Rh or Ir, nor of an exchange between centres, a silylation, an addition to an oxo or a transfer of O.", "In 47 random cases with a rate, most of them small, a separate search from other random starts gave one over ten times higher in 1 (2%), by 300,000 times, and over ten times lower in 2.", "DFT refines only the potential's lowest saddle for a stage, unless that fails. "], "molecules": {"RuOF4": {"spin": "singlet", "other_spins_over_it_kJ_mol": {"triplet": {"ωB97M-V": 39.7, "PW6B95-D3(BJ)": 29.9, "PBE0-D3(BJ)": 22.1, "r²SCAN-D4": 12.0}}, "reacting_bonds": ["Ru–F 1.83 Å, order 0.83"], "charges_e": ["Ru +1.00"], "dipole_D": 2.36, "symmetry_number": 4}, "Zn(C2H5)2": {"spin": "singlet", "reacting_bonds": ["Zn–C 1.96 Å, order 0.97"], "charges_e": ["Zn +0.48"], "dipole_D": 0.13, "symmetry_number": 2}, "RuO(C2H5)F3": {"spin": "singlet", "reacting_bonds": ["Ru–C 2.04 Å, order 0.95"], "charges_e": ["Ru +0.87"], "dipole_D": 3.66, "symmetry_number": 1}, "Zn(C2H5)F": {"spin": "singlet", "reacting_bonds": ["Zn–F 1.76 Å, order 0.79"], "charges_e": ["Zn +0.56"], "dipole_D": 2.9, "symmetry_number": 1}}, "reaction_enthalpy_at_298_K_kJ_mol": {"ωB97M-V": -183.7, "PW6B95-D3(BJ)": -184.5, "PBE0-D3(BJ)": -176.7, "r²SCAN-D4": -163.4, "CCSD(T)": -186.9, "range": "23.5 kJ/mol, 13% of their mean size", "signs": "agree"}, "of_which_zero_point_kJ_mol": 3.1, "reaction_entropy_at_298_K_J_mol_K": -0.1, "ωB97M-V_reaction_free_energy_at_1_bar_kJ_mol": {"100 °C": -184.0, "200 °C": -184.6, "300 °C": -185.3, "400 °C": -186.0}, "paths": [{"whole_spin": "singlet", "tries": 160, "path": "The lowest found. A lower one may exist.", "stages": [{"repeated": "So it was repeated in ωB97X-V, which gave any structure and vibrations here.", "saddle_between": "the reactants' complex and the products' complex, by descents in DFT", "imaginary_mode_cm-1": "124i", "enthalpy_over_the_free_reactants_at_298_K_kJ_mol": {"ωB97M-V": -15.2, "PW6B95-D3(BJ)": -26.2, "PBE0-D3(BJ)": -15.1, "r²SCAN-D4": -35.5, "range": "20.4 kJ/mol, 89% of their mean size", "signs": "agree"}, "of_which_zero_point_kJ_mol": 0.7, "entropy_at_298_K_J_mol_K": -175.9, "parting": ["Ru–F 1.87 Å, order 0.72", "Zn–C 2.02 Å, order 0.77"], "forming": ["Ru–C 2.85 Å, order 0.27", "Zn–F 2.42 Å, order 0.07"], "charge_on_the_first_reactants_atoms_e": -0.01, "structure_Å": "Ru 0.00 0.00 0.00; F -0.48 -1.29 1.27; F -0.46 -1.23 -1.34; F 1.18 0.73 -1.19; F 1.08 0.71 1.30; O -1.30 0.90 -0.05; Zn 0.67 -2.97 -0.03; C -0.47 -4.56 -0.04; H -0.14 -5.24 -0.84; H -0.30 -5.11 0.90; C -1.96 -4.22 -0.19; H -2.17 -3.70 -1.14; H -2.59 -5.13 -0.18; H -2.32 -3.57 0.62; C 2.26 -1.74 -0.12; H 2.44 -0.73 0.28; H 2.83 -2.36 0.60; C 2.87 -1.85 -1.53; H 2.31 -1.25 -2.26; H 2.89 -2.89 -1.90; H 3.92 -1.48 -1.55"}], "lowest_complexes_found": [{"what": "the products' complex", "enthalpy_over_the_free_reactants_at_298_K_kJ_mol": {"ωB97M-V": -279.2, "PW6B95-D3(BJ)": -278.3, "PBE0-D3(BJ)": -253.7, "r²SCAN-D4": -257.9, "range": "25.5 kJ/mol, 10% of their mean size", "signs": "agree"}, "entropy_at_298_K_J_mol_K": -172.1, "parting": ["Ru–F 2.06 Å, order 0.48", "Zn–C 4.17 Å, order 0.00"], "forming": ["Ru–C 2.09 Å, order 0.92", "Zn–F 2.02 Å, order 0.28"], "other_bonds_between_the_two": ["F–Zn 2.16 Å, order 0.20", "F–Zn 2.10 Å, order 0.23"], "charge_on_the_first_reactants_atoms_e": -0.37}]}], "rates": {"°C": [100, 200, 300, 400], "log10_rate_constant_cm3_per_molecule_and_s": {"ωB97M-V": [-13.5, -13.9, -14.0, -14.1], "PW6B95-D3(BJ)": [-12.0, -12.7, -13.0, -13.3], "PBE0-D3(BJ)": [-13.6, -13.9, -14.1, -14.2], "r²SCAN-D4": [-10.7, -11.6, -12.2, -12.6], "range": [2.9, 2.3, 1.9, 1.6]}, "ωB97M-V_log10_chance_per_collision": [-4.0, -4.3, -4.5, -4.7], "ωB97M-V_limited_at_300_°C_by": "a saddle", "ωB97M-V_tunnelling_factor_at_the_highest_saddle": [1.0, 1.0, 1.0, 1.0]}, "doubts": ["Some of these results are doubtful; see the notes after them."], "notes_on_the_results": {"doubts": ["DFT didn't confirm the potential's lowest saddle for a stage of the singlet path, so the one given is from its next, which was up to 39 kJ/mol higher.", "Its highest saddle lies below the free reactants in electronic energy, where transition-state theory overstates the rate. No barrier was sought on the way into the complex before it."]}, "run_times": ["search over shapes, conformers and spins, with the learned potential OrbMol-v2, 4 runs (6 to 15 atoms): 17 to 63 s each on 4 vCPUs (AMD EPYC).", "ωB97X-D3(BJ) relaxations and vibrations, and single points in four functionals, in PySCF (6 atoms): 3,253 s on 16 vCPUs (AMD EPYC).", "ωB97X-D3(BJ) relaxations and vibrations, and single points in four functionals, in PySCF, 2 runs (12 to 15 atoms): 303 to 3,334 s each on 8 vCPUs (AMD EPYC).", "ωB97X-D3(BJ) relaxations and vibrations, and single points in four functionals, in PySCF (9 atoms): 162 s on 4 vCPUs (AMD EPYC).", "search for a reaction's path, with the learned potential OrbMol-v2, 2 runs (21 atoms): 672 to 986 s each on 16 vCPUs (AMD EPYC).", "ωB97X-D3(BJ) saddle search and vibrations, and single points in four functionals, in PySCF (21 atoms): 13,083 s on 16 vCPUs (AMD EPYC).", "ωB97X-V saddle search and vibrations, and single points in four functionals, in PySCF (21 atoms): 29,316 s on 32 vCPUs (Intel Xeon).", "ωB97X-D3(BJ) relaxation of a complex, its vibrations, and single points in four functionals, in PySCF (21 atoms): 2,764 s on 16 vCPUs (AMD EPYC).", "CCSD(T) in a triple-zeta basis, and MP2 in that and a quadruple-zeta one, in PySCF, 2 runs (6 to 9 atoms): 430 to 455 s each on 8 vCPUs (AMD EPYC, Intel Xeon).", "CCSD(T) in a triple-zeta basis, and MP2 in that and a quadruple-zeta one, in PySCF, 2 runs (12 to 15 atoms): 1,568 to 2,388 s each on 16 vCPUs (AMD EPYC, Intel Xeon)."]}